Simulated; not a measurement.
{"formula": "FrCmO2", "space_group": "P6_3/mmc", "property": "magnetic ground state among collinear orders", "method": {"name": "r²SCAN", "program": "dft", "known_error": "On compounds of Ce, Yb and the actinides in our tests, it told rightly whether a magnet has a net moment or is an antiferromagnet in 29 of 41, and gave moments to 30 of 43 that have no magnetic order."}, "notes": ["The moments are spins alone, and a site's is that within a sphere whose radius is about 0.4 of its atom's shortest bond.", "The values with spin–orbit coupling rest on a further run, with no atom moved and the spins started along c. All the others leave it out.", "Nearly all the compounds of Cm and Fr from which the hull is built are copies of like elements' compounds, so a missing competing phase is likelier than usual.", "The gap in r²SCAN is typically 20 to 30% too narrow, by our tests.", "With spin–orbit coupling a gap in r²SCAN is usually too narrow, so it needn't be nearer the real one than the gap without."], "caution": "Some of these results are doubtful; see the notes after them.", "structure": {"cell": {"a": 3.682, "c": 13.994}, "sites": [["Fr", "2c", "1/3", "2/3", 0.25], ["Cm", "2a", 0, 0, 0], ["O", "4f", "1/3", "2/3", 0.5823]], "relaxed_in": "r²SCAN", "starting_structure": "a guess, made by putting other elements into another crystal's structure, with its cell estimated from like compounds, by learned potentials and a fit to DFT's volumes"}, "values": {"magnetic_order": "antiferromagnetic", "kind_of_order_is_decided_in_this_method": true, "net_moment_μB_per_formula_unit": 0.0, "site_moments_μB": {"Cm": [6.44, -6.44]}, "with_spin_orbit": {"sizes_of_spin_moments_μB": {"Cm": 6.26}}, "without_it_on_the_same_k_points": {"sizes_of_spin_moments_μB": {"Cm": 6.44}}, "list_of_orders": [{"order": "the ground state's order (spins opposed in 2/3 of the Cm–Cm pairs at 3.69 Å, 2/3 at 6.38 Å and all at 6.99 Å)", "energy_meV_per_magnetic_atom": -19.2}, {"order": "spins opposed in 2/3 of the Cm–Cm pairs at 3.69 Å, 2/3 at 6.38 Å and half at 6.99 Å", "energy_meV_per_magnetic_atom": -19.2}, {"order": "spins opposed in 2/3 of the Cm–Cm pairs at 3.69 Å, 2/3 at 6.38 Å and none at 6.99 Å", "energy_meV_per_magnetic_atom": -19.2}, {"order": "spins opposed in 2/3 of the Cm–Cm pairs at 3.69 Å, 1/3 at 6.38 Å and none at 6.99 Å", "energy_meV_per_magnetic_atom": -19.1}, {"order": "parallel spins", "energy_meV_per_magnetic_atom": 0}]}, "ground_state": {"method": "r²SCAN", "program": "dft", "energy_above_hull_meV_per_atom": 0}, "notes_on_the_results": {"notes": ["By their coarse meshes of k-points, the list's energies can be several meV off.", "Spins are opposed in 2/3 of the Cm–Cm pairs at 3.68 Å. The spins form alternating (102) layers, 2.9 Å apart.", "This is the lowest state found from eight collinear starts. The list's distances and energies, per Cm, are from rougher runs with fewer k-points, on the structure relaxed from parallel spins. With the two compared states relaxed and with the full k-points, this state lies 19.2 meV per Cm below parallel spins. The list leaves out further states, from −19.1 up.", "By our own fit to the orders' energies, the Cm–Cm pairs at 3.69 Å favour opposed spins, yet this order has 1/3 of them parallel. So a non-collinear order, which this search leaves out, may be lower."]}}